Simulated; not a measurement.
{"material": "F-43m InSb(100) on I4₁/amd Mg₂NF(001)", "family": "junctions of semiconductors and insulators", "design": {"substrate": "Mg2NF", "film": "InSb", "fit": 1}, "method": "One abrupt interface between two stoichiometric slabs in vacuum, at 0 K, with the film strained to the substrate. Indices are on the axes of each space group's standard setting. Each crystal was relaxed beforehand in r²SCAN+rVV10 in VASP. The learned potential PET-MAD ranked its faces and endings, and with D3 chose the arrangement, and but for magnetic metals and some other magnets set the film's thinning and inner displacements and each slab's far face, which DFT holds as they are. r²SCAN+rVV10 in our DFT code (PAW, 480 eV, dipole correction) relaxed up to 6 Å on each side of the interface, and the same atoms of each slab alone, for up to three pairs of endings. The values are those of the pair with the highest work of separation less the cost of its two cuts, which is the potential's less what the bare slabs gain in DFT. Band edges are those of the unstrained bulk crystals in HSE06, plus any spin–orbit shift from r²SCAN in VASP, lined up by the atoms' potentials in each slab's middle, and followed to the interface along any field there.", "check_against_measurements": {"summary": "The valence offsets were compared with published measurements on 103 pairs, whatever face was measured, and the conduction offsets on 40, many of them derived from measured gaps. They were 0.91 and 0.93 eV off (root mean square). Half of the valence offsets were within 0.38 eV, but 19 missed by over 1 eV, and the worst by 3.9 eV. Sorted afterwards, those with a face that is said to be made neutral by a partly filled plane, or with a warning of a field, did no better than predicting no change, and those with a gap of over 6 eV were about 1.2 eV off. The work and the dipole are unchecked. About a fifth of the library was added after this comparison: most of its magnets, ordered alloys and semimetals, every crystal of over 24 atoms, and those with Pr, Nd or a noble gas.", "properties": {"valence offset": {"bar": "missed, with a mean error in a change of 0.92 eV, against a bar of 0.35 and 1.76 for predicting no change", "least_change_taken_as_resolved": "0.95 eV"}, "conduction offset": {"bar": "missed, with a mean error in a change of 0.70 eV, against a bar of 0.35 and 1.42 for predicting no change", "least_change_taken_as_resolved": "0.95 eV"}}}, "known_limit": "Our DFT code often warns that a k-mesh, which is shifted off Γ, lacks the crystal's symmetry. For 107 bulk crystals with that warning, the HSE06 gaps were within 0.1 eV of VASP's. Its effect on the slabs is untested.", "warnings": ["Nothing tests how far the two crystals would react in time, or whether this interface could be grown. Other faces, endings or oxygen contents can give very different values."], "caution": "Some of these results are doubtful; see the notes after them.", "substrate": {"formula": "Mg2NF", "space_group": "I4_1/amd", "lattice_lengths_A": [4.156, 4.156, 9.986], "face": "(001)", "cells_in_the_ending": 1, "outer_planes_before_relaxing": "Mg, NF at 0.4 Å, Mg at 0.7 Å, Mg at 2.5 Å", "on_the_relaxed_bare_face": "each element's outermost atom lies at a depth of 0.0 Å for Mg, 0.1 Å for F and 0.3 Å for N", "hse06_gap_eV": 3.67, "r2scan_rvv10_gap_without_spin_orbit_coupling_eV": 2.93, "spin_orbit_coupling_included": false, "bare_ionisation_energy_eV": 4.92, "bare_electron_affinity_eV": 1.25}, "film": {"formula": "InSb", "space_group": "F-43m", "lattice_lengths_A": [6.528, 6.528, 6.528], "face": "(100)", "cells_in_the_ending": 2, "outer_planes_before_relaxing": "In, Sb₂ at 1.6 Å", "on_the_relaxed_bare_face": "each element's outermost atom lies at a depth of 0.0 Å for In and 0.1 Å for Sb", "note": "The lattice lengths are the unstrained crystal's, and the bare levels the strained film's.", "hse06_gap_eV": 0.09, "r2scan_rvv10_gap_without_spin_orbit_coupling_eV": 0.09, "spin_orbit_coupling_included": true, "bare_ionisation_energy_eV": 4.45, "bare_electron_affinity_eV": 4.36}, "fit": "4 cells of InSb(100) on 5 of Mg₂NF(001), with [011] along [120], in 86.4 Å² and 216 atoms; the film is strained by +0.7% and +0.7% in the plane and −0.7% along its normal", "values": {"valence_offset_eV": 1.87, "conduction_offset_eV": -1.71, "work_of_separation_J_per_m2": 0.63, "shortest_distance_across_A": 2.28, "interface_dipole_eV": 1.4, "alignment": "straddling (type I), with the lower conduction edge in InSb and the higher valence edge in InSb"}, "standard_errors": {}, "definitions": {"valence_offset_eV": "The film's valence edge less the substrate's.", "conduction_offset_eV": "The film's conduction edge less the substrate's.", "work_of_separation_J_per_m2": "The energy to part the interface into two relaxed slabs, with the film still strained.", "shortest_distance_across_A": "The shortest distance between an atom of the substrate and one of the film.", "interface_dipole_eV": "How far joining raises the film's levels against the substrate's, from where a common vacuum level puts them."}, "search": ["the learned potential PET-MAD, with D3's dispersion, relaxed 32 placings of 2 pairs of endings, and has a work of separation of 0.66 J/m² for this one", "Mg₂NF ends, before relaxing and in one cell of its face, in Mg, NF at 0.4 Å, Mg at 0.7 Å, Mg at 2.5 Å", "InSb(100) is made neutral by a partly filled outer plane, and ends, before relaxing and in 2 cells of its face, in In, Sb₂ at 1.6 Å"], "other_endings": ["in the same DFT with InSb ending in Sb, In₂ at 1.6 Å, which ranks 0.36 J/m² behind: valence offset +1.52 eV, conduction offset −2.06 eV, dipole +1.21 eV and work of separation 0.55 J/m², with a bare ionisation energy of 4.61 eV for InSb and Sb–N nearest across (its joined cell's furthest atom, of In, moved 2.80 Å; less sure, for a rearranged joined cell, a rearranged bare slab and the start of a reaction or of mixing)"], "bonding": "shortest distance across 2.28 Å (In–N, the film's atom first); contacts within 1.17 times their covalent radii and 0.7 Å of both atoms' shortest: In–N 2.3 per nm² at 2.28–2.29 Å, In–Mg 2.3 per nm² at 2.91 Å, Sb–Mg 2.3 per nm² at 2.99–3.01 Å", "structure": {"cell_A": [[4.156, 8.312, 0.0], [-8.312, 4.156, 0.0], [0.0, 0.0, 53.76]], "symbols": "Mg N F Mg Mg N F Mg Mg N F Mg Mg N F Mg Mg N F Mg Mg N F Mg Mg N F Mg Mg N F Mg Mg N F Mg Mg N F Mg Mg N F Mg Mg N F Mg Mg N F Mg Mg N F Mg Mg N F Mg Mg N F Mg Mg N F Mg Mg N F Mg Mg N F Mg Mg N F Mg Mg N F Mg Mg N F Mg Mg N F Mg Mg N F Mg Mg N F Mg Mg N F Mg Mg N F Mg Mg N F Mg Mg N F Mg Mg N F Mg Mg N F Mg Mg N F Mg Mg N F Mg Mg N F Mg Mg N F Mg Mg N F Mg Mg N F Mg Mg N F Mg Mg N F Mg Mg N F Mg In Sb Sb In In Sb Sb In In Sb Sb In In Sb Sb In In Sb Sb In In Sb Sb In In Sb Sb In In Sb Sb In In Sb Sb In In Sb Sb In In Sb Sb In In Sb Sb In In Sb Sb In In Sb Sb In", "substrate_atoms": 160, "positions_from_the_learned_potential_A": [[-2.08, 6.23, 6.65], [-2.08, 8.31, 6.98], [-0.0, 6.23, 6.71], [-4.16, 4.15, 7.24], [-2.08, 8.31, 9.08], [-0.0, 8.31, 9.45], [-2.08, 6.23, 9.51], [-4.16, 6.23, 9.84], [-0.0, 8.31, 11.58], [-0.0, 6.23, 11.95], [-2.08, 8.31, 11.95], [-2.08, 6.23, 12.32], [-0.0, 6.23, 14.08], [-2.08, 6.23, 14.45], [-0.0, 8.31, 14.45], [-2.08, 4.16, 14.82], [-2.08, 6.23, 16.58], [-2.08, 8.31, 16.95], [-0.0, 6.23, 16.95], [-4.16, 4.16, 17.32], [-2.08, 8.31, 19.07], [-0.0, 8.31, 19.44], [-2.08, 6.23, 19.44], [-4.16, 6.23, 19.81], [0.02, 8.32, 21.6], [0.04, 6.23, 21.93], [-2.06, 8.34, 21.77], [-2.07, 6.3, 22.25], [-0.02, 6.27, 24.1], [-2.07, 6.36, 24.31], [-4.1, 4.16, 24.44], [-2.04, 4.34, 24.64], [-2.08, 10.39, 6.65], [-6.24, 4.16, 6.98], [-0.0, 10.39, 6.71], [-4.16, 8.31, 7.24], [-6.24, 4.16, 9.08], [-4.16, 4.16, 9.45], [-2.08, 10.39, 9.51], [-4.16, 10.39, 9.84], [-4.16, 4.16, 11.58], [-0.0, 10.39, 11.95], [-6.23, 4.16, 11.95], [-2.08, 10.39, 12.32], [-0.0, 10.39, 14.08], [-2.08, 10.39, 14.45], [-4.16, 4.16, 14.45], [-2.08, 8.31, 14.82], [-2.08, 10.39, 16.58], [-6.23, 4.16, 16.95], [-0.0, 10.39, 16.95], [-4.16, 8.31, 17.32], [-6.23, 4.16, 19.07], [-4.16, 4.16, 19.44], [-2.08, 10.39, 19.44], [-4.16, 10.39, 19.81], [-4.15, 4.17, 21.55], [-4.12, 2.1, 21.94], [-6.25, 4.13, 21.77], [-2.08, 10.39, 22.26], [-4.2, 2.11, 24.07], [-2.08, 10.39, 24.37], [-4.2, 8.31, 24.47], [-2.04, 8.34, 24.86], [-6.24, 6.23, 6.65], [2.07, 4.16, 6.98], [-4.16, 6.23, 6.71], [4.15, 8.31, 7.24], [2.08, 4.16, 9.08], [-4.16, 8.31, 9.45], [-6.24, 6.23, 9.51], [-0.0, 2.08, 9.84], [-4.16, 8.31, 11.58], [-4.16, 6.23, 11.95], [2.08, 4.16, 11.95], [-6.23, 6.23, 12.32], [-4.16, 6.23, 14.08], [-6.23, 6.23, 14.45], [-4.16, 8.31, 14.45], [-6.23, 4.16, 14.82], [-6.23, 6.23, 16.58], [2.08, 4.16, 16.95], [-4.16, 6.23, 16.95], [-8.31, 4.16, 17.32], [2.08, 4.16, 19.07], [-4.16, 8.31, 19.44], [-6.23, 6.23, 19.44], [0.0, 2.08, 19.81], [-4.16, 8.3, 21.55], [-4.15, 6.24, 21.9], [2.07, 4.14, 21.99], [-6.24, 6.18, 22.24], [-4.16, 6.24, 24.06], [-6.24, 6.12, 24.3], [4.05, 8.3, 24.14], [-6.28, 4.13, 24.85], [2.07, 6.23, 6.65], [2.07, 8.31, 6.98], [-4.16, 10.39, 6.71], [-0.0, 4.15, 7.24], [2.08, 8.31, 9.08], [4.15, 8.31, 9.45], [2.08, 6.23, 9.51], [-0.0, 6.23, 9.84], [4.16, 8.31, 11.58], [-4.16, 10.39, 11.95], [2.08, 8.31, 11.95], [2.08, 6.23, 12.32], [-4.16, 10.39, 14.08], [2.08, 6.23, 14.45], [4.16, 8.31, 14.45], [-6.23, 8.31, 14.82], [2.08, 6.23, 16.58], [2.08, 8.31, 16.95], [-4.16, 10.39, 16.95], [0.0, 4.16, 17.32], [2.08, 8.31, 19.07], [4.16, 8.31, 19.44], [2.08, 6.23, 19.44], [0.0, 6.23, 19.81], [4.14, 8.31, 21.6], [-4.19, 10.37, 21.94], [2.08, 8.31, 22.12], [2.08, 6.2, 22.27], [-4.11, 10.35, 24.06], [2.08, 6.18, 24.6], [0.01, 4.16, 24.31], [-6.27, 8.12, 24.71], [-2.08, 2.08, 6.65], [-2.08, 4.16, 6.98], [-0.0, 2.08, 6.71], [-0.0, 8.31, 7.24], [-2.08, 4.16, 9.08], [-0.0, 4.16, 9.45], [-2.08, 2.08, 9.51], [-0.0, 10.39, 9.84], [-0.0, 4.16, 11.58], [-0.0, 2.08, 11.95], [-2.08, 4.16, 11.95], [-2.08, 2.08, 12.32], [-0.0, 2.08, 14.08], [-2.08, 2.08, 14.45], [-0.0, 4.16, 14.45], [2.08, 8.31, 14.82], [-2.08, 2.08, 16.58], [-2.08, 4.16, 16.95], [-0.0, 2.08, 16.95], [0.0, 8.31, 17.32], [-2.08, 4.16, 19.07], [-0.0, 4.16, 19.44], [-2.08, 2.08, 19.44], [-4.16, 2.08, 19.81], [0.0, 4.16, 21.58], [-0.04, 2.08, 21.93], [-2.07, 4.17, 22.06], [-2.08, 2.11, 22.27], [0.03, 2.05, 24.09], [-2.08, 2.13, 24.59], [0.12, 8.33, 24.15], [2.08, 8.32, 24.7], [-2.09, 10.42, 47.06], [-2.41, 5.39, 47.11], [0.32, 9.21, 47.11], [-1.03, 7.3, 45.42], [-3.11, 3.14, 45.42], [-1.03, 2.11, 43.77], [-5.2, 4.16, 43.77], [-2.07, 10.41, 42.17], [-4.15, 6.25, 42.17], [-2.07, 5.21, 40.55], [0.01, 9.37, 40.55], [-1.03, 7.29, 38.93], [-3.11, 3.14, 38.93], [-1.03, 2.1, 37.31], [-5.19, 4.18, 37.31], [0.01, 4.18, 35.69], [-4.15, 6.25, 35.69], [-2.07, 5.21, 34.07], [0.01, 9.37, 34.07], [-1.03, 7.29, 32.45], [-3.11, 3.14, 32.45], [-1.04, 2.1, 30.9], [-5.17, 4.2, 30.79], [-0.0, 4.18, 29.32], [2.08, 8.34, 29.29], [-1.95, 5.12, 27.52], [-0.22, 8.81, 27.58], [-2.58, 2.45, 26.78], [-0.01, 4.18, 47.06], [-4.49, 11.62, 47.11], [-5.91, 7.14, 47.11], [-7.27, 5.22, 45.42], [-5.19, 9.37, 45.42], [-3.11, 8.35, 43.77], [1.04, 6.24, 43.77], [0.01, 4.18, 42.17], [2.08, 8.33, 42.17], [-4.15, 11.45, 40.55], [-6.23, 7.29, 40.55], [-7.27, 5.21, 38.93], [-5.19, 9.37, 38.93], [-3.11, 8.33, 37.31], [1.04, 6.25, 37.31], [-2.07, 10.41, 35.69], [2.08, 8.33, 35.69], [-4.15, 11.45, 34.07], [-6.23, 7.29, 34.07], [-7.27, 5.21, 32.45], [-5.19, 9.37, 32.45], [-3.12, 8.31, 30.79], [1.05, 6.25, 30.9], [-2.07, 10.41, 29.17], [-4.14, 6.25, 29.06], [-3.93, 12.03, 27.58], [-6.34, 7.4, 27.55], [2.61, 5.9, 26.8]], "relaxed_positions_A": [[-2.08, 6.23, 6.65], [-2.08, 8.31, 6.98], [-0.0, 6.23, 6.71], [-4.16, 4.15, 7.24], [-2.08, 8.31, 9.08], [-0.0, 8.31, 9.45], [-2.08, 6.23, 9.51], [-4.16, 6.23, 9.84], [0.0, 8.31, 11.58], [0.0, 6.23, 11.95], [-2.08, 8.31, 11.95], [-2.08, 6.23, 12.32], [0.0, 6.23, 14.08], [-2.08, 6.23, 14.45], [0.0, 8.31, 14.45], [-2.08, 4.16, 14.82], [-2.08, 6.23, 16.58], [-2.08, 8.31, 16.95], [0.0, 6.23, 16.95], [-4.16, 4.16, 17.32], [-2.08, 8.31, 19.07], [0.0, 8.31, 19.44], [-2.08, 6.23, 19.44], [-4.16, 6.23, 19.81], [0.02, 8.32, 21.61], [0.04, 6.24, 21.94], [-2.06, 8.35, 21.76], [-2.07, 6.31, 22.25], [-0.03, 6.27, 24.11], [-2.08, 6.36, 24.31], [-4.11, 4.16, 24.5], [-2.04, 4.34, 24.66], [-2.08, 10.39, 6.65], [-6.24, 4.16, 6.98], [-0.0, 10.39, 6.71], [-4.16, 8.31, 7.24], [-6.24, 4.16, 9.08], [-4.16, 4.16, 9.45], [-2.08, 10.39, 9.51], [-4.16, 10.39, 9.84], [-4.16, 4.16, 11.58], [0.0, 10.39, 11.95], [-6.23, 4.16, 11.95], [-2.08, 10.39, 12.32], [0.0, 10.39, 14.08], [-2.08, 10.39, 14.45], [-4.16, 4.16, 14.45], [-2.08, 8.31, 14.82], [-2.08, 10.39, 16.58], [-6.23, 4.16, 16.95], [0.0, 10.39, 16.95], [-4.16, 8.31, 17.32], [-6.23, 4.16, 19.07], [-4.16, 4.16, 19.44], [-2.08, 10.39, 19.44], [-4.16, 10.39, 19.81], [-4.15, 4.17, 21.56], [-4.12, 2.1, 21.95], [-6.25, 4.12, 21.76], [-2.08, 10.39, 22.27], [-4.2, 2.11, 24.09], [-2.08, 10.39, 24.38], [-4.2, 8.31, 24.51], [-2.05, 8.34, 24.88], [-6.24, 6.23, 6.65], [2.07, 4.16, 6.98], [-4.16, 6.23, 6.71], [4.15, 8.31, 7.24], [2.08, 4.16, 9.08], [-4.16, 8.31, 9.45], [-6.24, 6.23, 9.51], [-0.0, 2.08, 9.84], [-4.16, 8.31, 11.58], [-4.16, 6.23, 11.95], [2.08, 4.16, 11.95], [-6.23, 6.23, 12.32], [-4.16, 6.23, 14.08], [-6.23, 6.23, 14.45], [-4.16, 8.31, 14.45], [-6.23, 4.16, 14.82], [-6.23, 6.23, 16.58], [2.08, 4.16, 16.95], [-4.16, 6.23, 16.95], [-8.31, 4.16, 17.32], [2.08, 4.16, 19.07], [-4.16, 8.31, 19.44], [-6.23, 6.23, 19.44], [0.0, 2.08, 19.81], [-4.16, 8.3, 21.56], [-4.15, 6.24, 21.9], [2.07, 4.14, 22.07], [-6.24, 6.17, 22.25], [-4.16, 6.24, 24.08], [-6.23, 6.12, 24.31], [4.05, 8.29, 24.17], [-6.26, 4.13, 24.87], [2.07, 6.23, 6.65], [2.07, 8.31, 6.98], [-4.16, 10.39, 6.71], [-0.0, 4.15, 7.24], [2.08, 8.31, 9.08], [4.15, 8.31, 9.45], [2.08, 6.23, 9.51], [-0.0, 6.23, 9.84], [4.16, 8.31, 11.58], [-4.16, 10.39, 11.95], [2.08, 8.31, 11.95], [2.08, 6.23, 12.32], [-4.16, 10.39, 14.08], [2.08, 6.23, 14.45], [4.16, 8.31, 14.45], [-6.23, 8.31, 14.82], [2.08, 6.23, 16.58], [2.08, 8.31, 16.95], [-4.16, 10.39, 16.95], [0.0, 4.16, 17.32], [2.08, 8.31, 19.07], [4.16, 8.31, 19.44], [2.08, 6.23, 19.44], [0.0, 6.23, 19.81], [4.14, 8.31, 21.61], [-4.19, 10.37, 21.95], [2.08, 8.31, 22.24], [2.08, 6.2, 22.31], [-4.11, 10.36, 24.09], [2.08, 6.18, 24.62], [0.0, 4.16, 24.29], [-6.27, 8.12, 24.7], [-2.08, 2.08, 6.65], [-2.08, 4.16, 6.98], [-0.0, 2.08, 6.71], [-0.0, 8.31, 7.24], [-2.08, 4.16, 9.08], [-0.0, 4.16, 9.45], [-2.08, 2.08, 9.51], [-0.0, 10.39, 9.84], [0.0, 4.16, 11.58], [0.0, 2.08, 11.95], [-2.08, 4.16, 11.95], [-2.08, 2.08, 12.32], [0.0, 2.08, 14.08], [-2.08, 2.08, 14.45], [0.0, 4.16, 14.45], [2.08, 8.31, 14.82], [-2.08, 2.08, 16.58], [-2.08, 4.16, 16.95], [0.0, 2.08, 16.95], [0.0, 8.31, 17.32], [-2.08, 4.16, 19.07], [0.0, 4.16, 19.44], [-2.08, 2.08, 19.44], [-4.16, 2.08, 19.81], [0.0, 4.16, 21.6], [-0.04, 2.08, 21.93], [-2.07, 4.17, 22.11], [-2.08, 2.11, 22.31], [0.03, 2.04, 24.1], [-2.07, 2.14, 24.61], [0.11, 8.33, 24.18], [2.08, 8.31, 24.69], [-2.09, 10.41, 47.15], [-2.41, 5.38, 47.19], [0.33, 9.21, 47.2], [-1.03, 7.29, 45.51], [-3.11, 3.14, 45.51], [-1.03, 2.11, 43.86], [-5.2, 4.16, 43.86], [-2.07, 10.41, 42.26], [-4.15, 6.25, 42.26], [-2.07, 5.21, 40.64], [0.01, 9.37, 40.64], [-1.03, 7.29, 39.01], [-3.11, 3.13, 39.01], [-1.03, 2.1, 37.39], [-5.19, 4.17, 37.39], [0.01, 4.17, 35.77], [-4.15, 6.25, 35.77], [-2.07, 5.21, 34.15], [0.01, 9.37, 34.15], [-1.03, 7.29, 32.53], [-3.11, 3.13, 32.53], [-1.04, 2.1, 30.97], [-5.17, 4.2, 30.85], [0.0, 4.17, 29.38], [2.08, 8.33, 29.37], [-1.92, 5.16, 27.56], [-0.21, 8.8, 27.62], [-2.56, 2.46, 26.82], [-0.01, 4.18, 47.15], [-4.49, 11.62, 47.19], [-5.91, 7.13, 47.2], [-7.27, 5.22, 45.51], [-5.19, 9.37, 45.51], [-3.11, 8.34, 43.86], [1.04, 6.24, 43.86], [0.01, 4.17, 42.26], [2.08, 8.33, 42.26], [-4.15, 11.45, 40.64], [-6.23, 7.29, 40.64], [-7.27, 5.21, 39.01], [-5.19, 9.37, 39.01], [-3.11, 8.33, 37.39], [1.05, 6.25, 37.39], [-2.07, 10.41, 35.77], [2.08, 8.33, 35.77], [-4.15, 11.45, 34.15], [-6.23, 7.29, 34.15], [-7.27, 5.21, 32.53], [-5.19, 9.37, 32.53], [-3.13, 8.31, 30.85], [1.05, 6.24, 30.97], [-2.07, 10.41, 29.23], [-4.14, 6.25, 29.13], [-3.94, 12.02, 27.62], [-6.37, 7.34, 27.58], [2.57, 5.88, 26.83]], "largest_force_eV_per_A": 0.017}, "notes_on_the_results": {"warnings": ["InSb's bare levels, and so the dipole, are those of its partly filled plane, and may be far from a real surface's. So may the line-up, where the crystals hardly bond.", "r²SCAN inverts InSb's bands, at least with spin–orbit coupling, so its shifts are those of its p and s levels at Γ, which were told apart once beforehand. Its edges are less sure for that.", "Alone, the slab of InSb has rearranged, moving an atom of In by 1.4 Å. Its bare levels are that slab's, and the work is measured against it."]}, "run_times": ["structure search with the learned potential PET-MAD and D3 (216 atoms): 471 s on 16 vCPUs (AMD EPYC).", "r²SCAN+rVV10 potentials and edges of a bulk crystal in our DFT code, 2 runs (2 to 8 atoms): 4 to 5 s each on 16 vCPUs (AMD EPYC).", "HSE06 band edges of a bulk crystal in our DFT code, 2 runs (2 to 8 atoms): 4 to 6 s each on 16 vCPUs (AMD EPYC).", "r²SCAN+rVV10 relaxation of a slab in our DFT code, 5 runs (56 to 216 atoms): 104 to 753 s each on 16 vCPUs (AMD EPYC).", "r²SCAN+rVV10 single point of a slab in our DFT code, 5 runs (56 to 216 atoms): 14 to 304 s each on 16 vCPUs (AMD EPYC, Intel Xeon)."]}